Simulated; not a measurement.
{"reaction": "Ir(MeCp)(chd) + HI → Ir(chd)I + MeCpH", "what": "Protolysis in the gas: the I of HI takes the place of MeCp on Ir, and that leaves with its H.", "abbreviations": {"MeCpH": "1-methylcyclopentadiene, C6H8", "MeCp": "methylcyclopentadienyl, C6H7", "chd": "1,3-cyclohexadiene, C6H8"}, "about": "One reaction of two uncharged molecules in the gas. The first is a precursor for atomic layer or chemical vapour deposition, a fragment of one or the product of its earlier exchanges, and the other a co-reactant, etchant, by-product or radical that it may meet. Such reactions run where doses overlap, and are only analogues of those on a surface. The reaction was listed by rule, so the same pair may react faster in another way, and its molecules may never have been made. Each is taken as a monomer, though some, such as BH3 and many of Al's, dimerise. Formulas show which atoms are joined, and no multiple bonds.", "method": {"program": "PySCF 2.15.1, in Gaussian basis sets with density fitting. Elements beyond Kr have scalar-relativistic core potentials, and lighter ones no relativity.", "search": "The learned potential OrbMol-v2 searched each molecule's shapes, conformers and spins. It sought the path from random guesses with the bonds half made, and by drawing the free molecules together, and followed each saddle down on both sides. Isomers of one complex are taken to interconvert freely.", "structures": "The lowest few forms of each molecule and the lowest path's saddles were relaxed in ωB97X-D3(BJ), in def2-TZVP with def2-SVP on C and H. So were that path's intermediates, and the reactants' complex and the deepest one where the potential binds them by over 34 kJ/mol, in one whole spin. That functional also gave the harmonic vibrations (by finite differences), the dipoles, the Mayer bond orders and the Hirshfeld charges, whose free atoms are spherical, spin-restricted Hartree–Fock ones.", "energies": "Single points on those structures in def2-TZVPD, with no counterpoise correction. ωB97M-V is the main method, and each molecule has the spin that is lowest in it. Open shells are unrestricted, and so is a singlet saddle, pair's complex or molecule with a partly filled d shell, where ωB97X-D3(BJ) finds that lower. Those states were tested for stability only in that functional, from which the others start. The d⁰ molecules of Cr, Ru and Os were tested too, unless a doubt says otherwise, but are taken as open shells only where all four functionals prefer that by 8 kJ/mol or more, since exact exchange favours it. Other singlet molecules are restricted and untested. r²SCAN has no exact exchange, and usually puts barriers too low. Spin–orbit coupling is left out, but for the levels of free O, OH and halogen atoms, which are from separate first-order PBE0 runs in our DFT code.", "thermal_terms": "Ideal gases at 1 bar, of rigid rotors with unscaled harmonic vibrations, each in one conformer. The entropy of modes under about 100 cm⁻¹ is damped by Grimme's formula. All the methods share these terms.", "rates": "Transition-state theory from the free reactants over each saddle, with Eckart's tunnelling. That is in series with their meeting, as hard spheres 5 Å across, and with the products' parting, by detailed balance with such a meeting (or for a single product, with its falling apart at kT/h). They're forward rates, in the limit of high pressure, with any complex in a steady state. An error of 10 kJ/mol changes one eightfold at 300 °C. The shared entropies' error can be tenfold too, and isn't in the spread."}, "known_errors": ["Against measurements on small molecules, ωB97M-V missed three of our five marks. Its reaction enthalpies are off by 7 kJ/mol on average (8%) in 27 cases with no transition metal, which passed, and by 20 (24%) in 14 with one, which missed. Its 16 rates of abstraction are off threefold on average, which passed. Its 12 other rates are off twentyfold, and their changes between like cases by 106%, which missed. The worst are its only two of transition metals: Ti(NMe2)4 with NH3 is ten million times too slow, for no known reason, and Fe(CO)4 with H2, which changes spin, 20,000 times too fast. Its 20 activation energies are off by 7 kJ/mol (42%), which missed. In that order CCSD(T), which lacks that Ti case, is off by 6%, 16%, elevenfold, eightfold and 21%. Four more cases have no calculated rate. Nearly all the rates are of silanes and germanes, and none is of Mo, W, Ru, Rh or Ir, nor of an exchange between centres, a silylation, an addition to an oxo or a transfer of O.", "In 47 random cases with a rate, most of them small, a separate search from other random starts gave one over ten times higher in 1 (2%), by 300,000 times, and over ten times lower in 2.", "DFT refines only the potential's lowest saddle for a stage, unless that fails. "], "molecules": {"Ir(MeCp)(chd)": {"spin": "singlet", "reacting_bonds": ["Ir–C 2.18 Å, order 0.49; summed over that group's 5 donor atoms, 2.12"], "charges_e": ["Ir +0.15"], "dipole_D": 1.13, "symmetry_number": 1}, "HI": {"spin": "singlet", "reacting_bonds": ["H–I 1.61 Å, order 0.99"], "dipole_D": 0.51, "symmetry_number": 1}, "Ir(chd)I": {"spin": "singlet", "reacting_bonds": ["Ir–I 2.52 Å, order 1.01"], "charges_e": ["Ir +0.10"], "dipole_D": 4.59, "symmetry_number": 1}, "MeCpH": {"spin": "singlet", "reacting_bonds": ["H–C 1.11 Å, order 0.92"], "dipole_D": 0.74, "symmetry_number": 1}}, "reaction_enthalpy_at_298_K_kJ_mol": {"ωB97M-V": 87.3, "PW6B95-D3(BJ)": 76.9, "PBE0-D3(BJ)": 75.9, "r²SCAN-D4": 66.4, "range": "20.9 kJ/mol, 27% of their mean size", "signs": "agree"}, "of_which_zero_point_kJ_mol": 9.7, "reaction_entropy_at_298_K_J_mol_K": 50.3, "ωB97M-V_reaction_free_energy_at_1_bar_kJ_mol": {"100 °C": 68.7, "200 °C": 64.1, "300 °C": 59.7, "400 °C": 55.5}, "paths": [{"whole_spin": "singlet", "tries": 232, "path": "The lowest found. A lower one may exist.", "stages": [{"imaginary_mode_cm-1": "160i", "enthalpy_over_the_free_reactants_at_298_K_kJ_mol": {"ωB97M-V": 83.3, "PW6B95-D3(BJ)": 74.9, "PBE0-D3(BJ)": 67.6, "r²SCAN-D4": 62.1, "range": "21.2 kJ/mol, 29% of their mean size", "signs": "agree"}, "of_which_zero_point_kJ_mol": 11.3, "entropy_at_298_K_J_mol_K": -151.9, "parting": ["Ir–C 2.21 Å, order 0.42; summed over that group's 5 donor atoms, 1.82", "H–I 2.52 Å, order 0.19"], "forming": ["Ir–I 3.91 Å, order 0.12", "H–C 1.16 Å, order 0.76"], "charge_on_the_first_reactants_atoms_e": 0.58, "structure_Å": "Ir 0.00 0.00 0.00; C 1.07 2.69 1.74; H 1.39 3.00 2.75; H 1.97 2.64 1.11; H 0.38 3.45 1.35; C 0.43 1.35 1.81; C 1.18 0.09 2.08; H 1.86 0.06 2.95; C 0.12 -0.98 2.00; H 0.31 -2.04 2.13; C -1.14 -0.38 1.86; H -2.10 -0.89 1.87; C -0.94 1.05 1.70; H -1.73 1.78 1.54; C 0.80 -0.37 -1.95; H 1.89 -0.37 -2.02; C 0.10 0.87 -1.91; H 0.61 1.82 -2.07; C -1.27 0.72 -1.48; H -1.81 1.64 -1.25; C -2.13 -0.40 -2.06; H -3.07 -0.46 -1.49; H -2.42 -0.13 -3.09; C -1.37 -1.73 -2.01; H -1.36 -2.22 -3.00; H -1.87 -2.44 -1.32; C 0.06 -1.52 -1.54; H 0.64 -2.42 -1.35; I 3.82 0.83 -0.27; H 1.96 0.00 1.22"}], "lowest_complexes_found": [{"what": "the products' complex", "enthalpy_over_the_free_reactants_at_298_K_kJ_mol": {"ωB97M-V": -56.0, "PW6B95-D3(BJ)": -55.8, "PBE0-D3(BJ)": -65.4, "r²SCAN-D4": -61.4, "range": "9.6 kJ/mol, 16% of their mean size", "signs": "agree"}, "entropy_at_298_K_J_mol_K": -167.0, "parting": ["Ir–C 2.14 Å, order 0.49; summed over that group's 5 donor atoms, 2.16", "H–I 2.76 Å, order 0.00"], "forming": ["Ir–I 2.66 Å, order 0.77", "H–C 1.10 Å, order 0.95"], "charge_on_the_first_reactants_atoms_e": 0.19}]}], "rates": {"°C": [100, 200, 300, 400], "log10_rate_constant_cm3_per_molecule_and_s": {"ωB97M-V": [-26.1, -23.5, -21.9, -20.7], "PW6B95-D3(BJ)": [-25.0, -22.7, -21.1, -20.1], "PBE0-D3(BJ)": [-23.9, -21.8, -20.4, -19.5], "r²SCAN-D4": [-23.1, -21.2, -19.9, -19.0], "range": [3.0, 2.3, 2.0, 1.7]}, "ωB97M-V_log10_chance_per_collision": [-16.5, -14.0, -12.3, -11.2], "ωB97M-V_limited_at_300_°C_by": "a saddle", "ωB97M-V_tunnelling_factor_at_the_highest_saddle": [1.0, 1.0, 1.0, 1.0]}, "run_times": ["search over shapes, conformers and spins, with the learned potential OrbMol-v2 (28 atoms): 219 s on 16 vCPUs (AMD EPYC).", "ωB97X-D3(BJ) relaxations and vibrations, and single points in four functionals, in PySCF, 2 runs (16 to 28 atoms): 753 to 4,936 s each on 8 vCPUs (AMD EPYC, Intel Xeon).", "search over shapes, conformers and spins, with the learned potential OrbMol-v2, 3 runs (2 to 16 atoms): 7 to 32 s each on 4 vCPUs (AMD EPYC, Intel Xeon).", "ωB97X-D3(BJ) relaxations and vibrations, and single points in four functionals, in PySCF, 2 runs (2 to 14 atoms): 11 to 354 s each on 4 vCPUs (AMD EPYC).", "search for a reaction's path, with the learned potential OrbMol-v2, 2 runs (30 atoms): 1,758 to 1,977 s each on 16 vCPUs (AMD EPYC).", "ωB97X-D3(BJ) saddle search and vibrations, and single points in four functionals, in PySCF (30 atoms): 4,382 s on 16 vCPUs (Intel Xeon).", "ωB97X-D3(BJ) relaxation of a complex, its vibrations, and single points in four functionals, in PySCF (30 atoms): 4,789 s on 16 vCPUs (Intel Xeon)."]}